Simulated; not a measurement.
{"material": "P-4m2 AlInAs₂(100) [zincblende (110)] on I-42m Cu₂CdGeTe₄(001)", "family": "junctions of semiconductors and insulators", "design": {"substrate": "Cu2CdGeTe4", "film": "AlInAs2", "fit": 1}, "method": "One abrupt interface between two stoichiometric slabs in vacuum, at 0 K, with the film strained to the substrate. Indices are on the axes of each space group's standard setting. Each crystal was relaxed beforehand in r²SCAN+rVV10 in VASP. The learned potential PET-MAD ranked its faces and endings, and with D3 chose the arrangement, and but for magnetic metals and some other magnets set the film's thinning and inner displacements and each slab's far face, which DFT holds as they are. r²SCAN+rVV10 in our DFT code (PAW, 480 eV, dipole correction) relaxed up to 6 Å on each side of the interface, and the same atoms of each slab alone, for up to three pairs of endings. The values are those of the pair with the highest work of separation less the cost of its two cuts, which is the potential's less what the bare slabs gain in DFT. Band edges are those of the unstrained bulk crystals in HSE06, plus any spin–orbit shift from r²SCAN in VASP, lined up by the atoms' potentials in each slab's middle, and followed to the interface along any field there.", "check_against_measurements": {"summary": "The valence offsets were compared with published measurements on 103 pairs, whatever face was measured, and the conduction offsets on 40, many of them derived from measured gaps. They were 0.91 and 0.93 eV off (root mean square). Half of the valence offsets were within 0.38 eV, but 19 missed by over 1 eV, and the worst by 3.9 eV. Sorted afterwards, those with a face that is said to be made neutral by a partly filled plane, or with a warning of a field, did no better than predicting no change, and those with a gap of over 6 eV were about 1.2 eV off. The work and the dipole are unchecked. About a fifth of the library was added after this comparison: most of its magnets, ordered alloys and semimetals, every crystal of over 24 atoms, and those with Pr, Nd or a noble gas.", "properties": {"valence offset": {"bar": "missed, with a mean error in a change of 0.92 eV, against a bar of 0.35 and 1.76 for predicting no change", "least_change_taken_as_resolved": "0.95 eV"}, "conduction offset": {"bar": "missed, with a mean error in a change of 0.70 eV, against a bar of 0.35 and 1.42 for predicting no change", "least_change_taken_as_resolved": "0.95 eV"}}}, "warnings": ["Spin–orbit coupling may close or invert Cu₂CdGeTe₄'s gap, which these edges don't allow for, so they may be out by a few tenths of an eV.", "Under this face, AlInAs₂'s ordered cell has planes with unlike shares of In and Al, where a random alloy's are alike. So its bare levels and the values belong to this ordering and ending, and needn't be the alloy's.", "AlInAs₂ is a small ordered cell, which stands for a crystal whose mixed atoms are usually disordered. Its gap and band edges may differ from a random one's by a few tenths of an eV.", "Nothing tests how far the two crystals would react in time, or whether this interface could be grown. Other faces, endings or oxygen contents can give very different values."], "caution": "Some of these results are doubtful; see the notes after them.", "substrate": {"formula": "Cu2CdGeTe4", "space_group": "I-42m", "lattice_lengths_A": [6.153, 6.153, 11.938], "face": "(001)", "cells_in_the_ending": 1, "outer_planes_before_relaxing": "Cu, Te₂ at 1.3 Å, CdGe at 3.0 Å (the cut goes through a plane of Cu₂, and leaves it partly filled, with Cu)", "on_the_relaxed_bare_face": "each element's outermost atom lies at a depth of 0.0 Å for Cu, 0.1 Å for Te, 1.6 Å for Cd and 1.8 Å for Ge", "hse06_gap_eV": 0.53, "r2scan_rvv10_gap_without_spin_orbit_coupling_eV": 0.16, "spin_orbit_coupling_included": true, "bare_ionisation_energy_eV": 4.84, "bare_electron_affinity_eV": 4.31}, "film": {"formula": "AlInAs2", "space_group": "P-4m2", "lattice_lengths_A": [4.14, 4.14, 5.898], "face": "(100)", "cells_in_the_ending": 1, "outer_planes_before_relaxing": "InAs, AlAs at 2.1 Å", "on_the_relaxed_bare_face": "each element's outermost atom lies at a depth of 0.0 Å for As, 0.7 Å for In and 2.1 Å for Al", "note": "The lattice lengths are the unstrained crystal's, and the bare levels the strained film's.", "hse06_gap_eV": 1.4, "r2scan_rvv10_gap_without_spin_orbit_coupling_eV": 1.22, "spin_orbit_coupling_included": true, "bare_ionisation_energy_eV": 5.4, "bare_electron_affinity_eV": 4.0}, "fit": "3 cells of AlInAs₂(100) on 2 of Cu₂CdGeTe₄(001), with [001] along [100], in 75.7 Å² and 136 atoms; the film is strained by +4.3% and −0.9% in the plane and −1.5% along its normal", "values": {"valence_offset_eV": -0.66, "conduction_offset_eV": 0.21, "work_of_separation_J_per_m2": 0.47, "shortest_distance_across_A": 2.33, "interface_dipole_eV": -0.1, "alignment": "straddling (type I), with the lower conduction edge in Cu₂CdGeTe₄ and the higher valence edge in Cu₂CdGeTe₄"}, "standard_errors": {"work_of_separation_J_per_m2": 0.02, "valence_offset_eV": 0.02, "conduction_offset_eV": 0.02, "interface_dipole_eV": 0.07}, "definitions": {"valence_offset_eV": "The film's valence edge less the substrate's.", "conduction_offset_eV": "The film's conduction edge less the substrate's.", "work_of_separation_J_per_m2": "The energy to part the interface into two relaxed slabs, with the film still strained.", "shortest_distance_across_A": "The shortest distance between an atom of the substrate and one of the film.", "interface_dipole_eV": "How far joining raises the film's levels against the substrate's, from where a common vacuum level puts them.", "standard_errors": "Rough allowances for tied endings, a field in a slab, charge in r²SCAN's bands or a semimetal's gap on the k-mesh. They aren't statistical, and leave out the method's own error."}, "search": ["the learned potential PET-MAD, with D3's dispersion, relaxed 32 placings of 2 pairs of endings, and has a work of separation of 0.46 J/m² for this one", "Cu₂CdGeTe₄ ends, before relaxing and in one cell of its face, in Cu, Te₂ at 1.3 Å, CdGe at 3.0 Å (the cut goes through a plane of Cu₂, and leaves it partly filled, with Cu)", "AlInAs₂ ends, before relaxing and in one cell of its face, in InAs, AlAs at 2.1 Å", "AlInAs₂'s indices are on its ordered cell's axes, and its (100) is the (110) face of its parent zincblende"], "other_endings": ["in the same DFT with AlInAs₂ ending in AlAs, InAs at 2.1 Å, which ranks 0.03 J/m² behind: valence offset −0.61 eV, conduction offset +0.26 eV, dipole +0.05 eV and work of separation 0.44 J/m², with a bare ionisation energy of 5.50 eV for AlInAs₂ and As–Cu nearest across (its joined cell's furthest atom, of Cu, moved 0.79 Å; less sure, for a rearranged bare slab)", "another pair of endings ties with the first, in this ranking or in the potential's alone, so its values could have come first"], "bonding": "shortest distance across 2.33 Å (As–Cu, the film's atom first); contacts within 1.17 times their covalent radii and 0.7 Å of both atoms' shortest: As–Cu 2.6 per nm² at 2.33–2.40 Å, In–Cu 1.3 per nm² at 3.02 Å, In–Te 2.6 per nm² at 3.24–3.27 Å", "structure": {"cell_A": [[6.153, 0.0, 0.0], [0.0, 12.305, 0.0], [0.0, 0.0, 60.48]], "symbols": "Cu Te Te Cd Ge Te Te Cu Cu Te Te Cd Ge Te Te Cu Cu Te Te Cd Ge Te Te Cu Cu Te Te Cd Ge Te Te Cu Cu Te Te Cd Ge Te Te Cu Cu Te Te Cd Ge Te Te Cu Cu Te Te Cd Ge Te Te Cu Cu Te Te Cd Ge Te Te Cu Al As In As Al As In As Al As In As Al As In As Al As In As Al As In As Al As In As Al As In As Al As In As Al As In As Al As In As Al As In As Al As In As Al As In As Al As In As Al As In As Al As In As Al As In As", "substrate_atoms": 64, "positions_from_the_learned_potential_A": [[3.08, 0.03, 6.88], [1.26, 4.59, 6.92], [4.93, 1.58, 6.92], [3.07, 3.07, 8.49], [6.15, 12.3, 8.61], [4.67, 4.69, 10.22], [1.47, 1.46, 10.22], [0.0, 3.08, 11.55], [3.08, 0.0, 11.55], [4.53, 1.63, 12.89], [1.63, 4.53, 12.89], [0.0, 0.0, 14.54], [3.08, 3.08, 14.54], [1.63, 1.63, 16.18], [4.53, 4.53, 16.18], [3.08, 0.0, 17.52], [0.0, 3.08, 17.52], [1.45, 4.7, 18.86], [4.7, 1.45, 18.86], [3.08, 3.08, 20.51], [0.0, 0.0, 20.51], [4.7, 4.7, 22.15], [1.45, 1.45, 22.15], [0.0, 3.08, 23.49], [3.08, 0.0, 23.49], [4.58, 1.6, 24.84], [1.59, 4.54, 24.87], [6.07, 12.17, 26.56], [3.11, 3.06, 26.44], [1.74, 1.48, 28.03], [4.27, 4.58, 28.23], [6.01, 2.94, 28.85], [3.08, 6.18, 6.88], [1.26, 10.75, 6.92], [4.93, 7.74, 6.92], [3.07, 9.22, 8.49], [6.15, 6.15, 8.61], [4.67, 10.85, 10.22], [1.47, 7.61, 10.22], [0.0, 9.23, 11.55], [3.08, 6.15, 11.55], [4.53, 7.78, 12.89], [1.63, 10.68, 12.89], [0.0, 6.15, 14.54], [3.08, 9.23, 14.54], [1.63, 7.78, 16.18], [4.53, 10.68, 16.18], [3.08, 6.15, 17.52], [0.0, 9.23, 17.52], [1.45, 10.85, 18.86], [4.7, 7.6, 18.86], [3.08, 9.23, 20.51], [0.0, 6.15, 20.51], [4.7, 10.85, 22.15], [1.45, 7.6, 22.15], [0.0, 9.23, 23.49], [3.08, 6.15, 23.49], [4.58, 7.75, 24.83], [1.59, 10.7, 24.79], [6.08, 6.09, 26.62], [3.1, 9.26, 26.37], [1.8, 7.74, 28.03], [4.28, 10.71, 28.17], [0.21, 9.51, 28.83], [4.76, 2.45, 52.87], [3.64, 0.39, 53.6], [2.1, 0.39, 51.43], [0.44, 2.44, 51.27], [5.14, 2.45, 49.25], [3.73, 0.4, 49.3], [2.08, 0.39, 47.24], [0.42, 2.45, 47.24], [5.16, 2.44, 45.2], [3.75, 0.39, 45.2], [2.08, 0.39, 43.16], [0.42, 2.45, 43.16], [5.16, 2.44, 41.12], [3.75, 0.39, 41.12], [2.08, 0.39, 39.08], [0.42, 2.45, 39.09], [5.16, 2.44, 37.05], [3.75, 0.39, 37.05], [2.09, 0.36, 35.0], [0.45, 2.44, 35.06], [5.12, 2.46, 33.1], [3.8, 0.38, 32.95], [2.0, 0.49, 31.08], [0.31, 2.44, 31.1], [4.76, 6.55, 52.87], [3.64, 4.49, 53.6], [2.1, 4.49, 51.43], [0.44, 6.55, 51.27], [5.14, 6.55, 49.25], [3.73, 4.5, 49.3], [2.08, 4.49, 47.24], [0.42, 6.55, 47.24], [5.16, 6.54, 45.2], [3.75, 4.49, 45.2], [2.08, 4.49, 43.16], [0.42, 6.55, 43.16], [5.16, 6.54, 41.12], [3.75, 4.49, 41.12], [2.08, 4.49, 39.08], [0.42, 6.55, 39.09], [5.16, 6.54, 37.05], [3.75, 4.49, 37.05], [2.06, 4.52, 35.05], [0.43, 6.58, 35.02], [5.2, 6.54, 32.97], [3.76, 4.52, 33.01], [1.77, 4.55, 31.35], [0.2, 6.5, 30.81], [4.76, 10.65, 52.87], [3.64, 8.6, 53.6], [2.1, 8.6, 51.43], [0.44, 10.65, 51.27], [5.14, 10.65, 49.25], [3.73, 8.6, 49.3], [2.08, 8.6, 47.24], [0.42, 10.65, 47.24], [5.16, 10.65, 45.2], [3.75, 8.59, 45.2], [2.08, 8.6, 43.16], [0.42, 10.65, 43.16], [5.16, 10.65, 41.12], [3.75, 8.59, 41.12], [2.08, 8.6, 39.08], [0.42, 10.65, 39.09], [5.16, 10.65, 37.05], [3.75, 8.59, 37.05], [2.13, 8.61, 34.97], [0.41, 10.63, 34.99], [5.21, 10.65, 32.9], [3.8, 8.59, 32.88], [1.79, 8.52, 31.19], [0.46, 10.72, 30.89]], "relaxed_positions_A": [[3.08, 0.03, 6.88], [1.26, 4.59, 6.92], [4.93, 1.58, 6.92], [3.07, 3.07, 8.49], [6.15, 12.3, 8.61], [4.67, 4.69, 10.22], [1.47, 1.46, 10.22], [0.0, 3.08, 11.55], [3.08, 0.0, 11.55], [4.53, 1.63, 12.89], [1.63, 4.53, 12.89], [0.0, 0.0, 14.54], [3.08, 3.08, 14.54], [1.63, 1.63, 16.18], [4.53, 4.53, 16.18], [3.08, 0.0, 17.52], [0.0, 3.08, 17.52], [1.45, 4.7, 18.86], [4.7, 1.45, 18.86], [3.08, 3.08, 20.51], [0.0, 0.0, 20.51], [4.7, 4.7, 22.15], [1.45, 1.45, 22.15], [0.0, 3.08, 23.49], [3.08, 0.0, 23.49], [4.57, 1.6, 24.82], [1.58, 4.54, 24.87], [6.06, 12.17, 26.52], [3.1, 3.06, 26.43], [1.71, 1.49, 28.02], [4.27, 4.56, 28.25], [6.01, 2.94, 28.88], [3.08, 6.18, 6.88], [1.26, 10.75, 6.92], [4.93, 7.74, 6.92], [3.07, 9.22, 8.49], [6.15, 6.15, 8.61], [4.67, 10.85, 10.22], [1.47, 7.61, 10.22], [0.0, 9.23, 11.55], [3.08, 6.15, 11.55], [4.53, 7.78, 12.89], [1.63, 10.68, 12.89], [0.0, 6.15, 14.54], [3.08, 9.23, 14.54], [1.63, 7.78, 16.18], [4.53, 10.68, 16.18], [3.08, 6.15, 17.52], [0.0, 9.23, 17.52], [1.45, 10.85, 18.86], [4.7, 7.6, 18.86], [3.08, 9.23, 20.51], [0.0, 6.15, 20.51], [4.7, 10.85, 22.15], [1.45, 7.6, 22.15], [0.0, 9.23, 23.49], [3.08, 6.15, 23.49], [4.57, 7.75, 24.83], [1.59, 10.7, 24.77], [6.06, 6.09, 26.62], [3.07, 9.25, 26.36], [1.77, 7.75, 28.05], [4.29, 10.7, 28.14], [0.2, 9.52, 28.86], [4.77, 2.46, 52.9], [3.66, 0.4, 53.63], [2.12, 0.4, 51.46], [0.46, 2.45, 51.3], [5.15, 2.46, 49.28], [3.74, 0.41, 49.33], [2.09, 0.4, 47.27], [0.43, 2.45, 47.27], [5.17, 2.45, 45.23], [3.77, 0.4, 45.23], [2.09, 0.4, 43.19], [0.43, 2.45, 43.19], [5.17, 2.45, 41.15], [3.77, 0.4, 41.15], [2.09, 0.4, 39.11], [0.43, 2.45, 39.11], [5.17, 2.45, 37.08], [3.77, 0.4, 37.07], [2.1, 0.37, 35.01], [0.46, 2.44, 35.1], [5.15, 2.47, 33.12], [3.82, 0.4, 32.97], [2.01, 0.49, 31.09], [0.33, 2.46, 31.11], [4.77, 6.56, 52.9], [3.66, 4.5, 53.63], [2.12, 4.5, 51.46], [0.46, 6.56, 51.3], [5.15, 6.56, 49.28], [3.74, 4.51, 49.33], [2.09, 4.5, 47.27], [0.43, 6.56, 47.27], [5.17, 6.55, 45.23], [3.77, 4.5, 45.23], [2.09, 4.5, 43.19], [0.43, 6.56, 43.19], [5.17, 6.55, 41.15], [3.77, 4.5, 41.15], [2.09, 4.5, 39.11], [0.43, 6.56, 39.11], [5.17, 6.55, 37.08], [3.77, 4.5, 37.07], [2.07, 4.52, 35.06], [0.44, 6.58, 35.05], [5.21, 6.54, 33.0], [3.77, 4.52, 33.02], [1.81, 4.57, 31.33], [0.21, 6.51, 30.84], [4.77, 10.66, 52.9], [3.66, 8.61, 53.63], [2.12, 8.61, 51.46], [0.46, 10.66, 51.3], [5.15, 10.66, 49.28], [3.74, 8.61, 49.33], [2.09, 8.6, 47.27], [0.43, 10.66, 47.27], [5.17, 10.66, 45.23], [3.77, 8.6, 45.23], [2.09, 8.6, 43.19], [0.43, 10.66, 43.19], [5.17, 10.66, 41.15], [3.77, 8.6, 41.15], [2.09, 8.6, 39.11], [0.43, 10.66, 39.11], [5.17, 10.66, 37.08], [3.77, 8.6, 37.07], [2.14, 8.62, 34.99], [0.43, 10.64, 35.03], [5.23, 10.66, 32.93], [3.82, 8.6, 32.9], [1.8, 8.52, 31.22], [0.47, 10.72, 30.91]], "largest_force_eV_per_A": 0.027}, "notes_on_the_results": {"known_limit": "Our DFT code often warns that a k-mesh, which is shifted off Γ, lacks the crystal's symmetry. For 107 bulk crystals with that warning, the HSE06 gaps were within 0.1 eV of VASP's. Its effect on the slabs is untested. ", "warnings": ["Cu₂CdGeTe₄'s bare levels, and so the dipole, are those of its partly filled plane, and may be far from a real surface's. So may the line-up, where the crystals hardly bond.", "Alone, the slab of Cu₂CdGeTe₄ has rearranged, moving an atom of Cu by 1.3 Å. Its bare levels are that slab's, and the work is measured against it."]}, "run_times": ["structure search with the learned potential PET-MAD and D3 (136 atoms): 285 s on 16 vCPUs (AMD EPYC).", "r²SCAN+rVV10 potentials and edges of a bulk crystal in our DFT code, 2 runs (4 to 8 atoms): 4 to 7 s each on 16 vCPUs (AMD EPYC).", "HSE06 band edges of a bulk crystal in our DFT code, 2 runs (4 to 8 atoms): 7 to 37 s each on 16 vCPUs (AMD EPYC).", "r²SCAN+rVV10 relaxation of a slab in our DFT code, 5 runs (64 to 136 atoms): 71 to 971 s each on 16 vCPUs (Intel Xeon).", "r²SCAN+rVV10 single point of a slab in our DFT code, 5 runs (64 to 136 atoms): 59 to 489 s each on 16 vCPUs (Intel Xeon)."]}